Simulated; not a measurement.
{"title": "Ru dissolved in Ta₄N₅", "series": ["Guests in Ta₄N₅, between the sites", "Guests in Ta₄N₅, on the N site", "Guests in Ta₄N₅, on the Ta site", "Ru in conducting nitrides, between the sites", "Ru in conducting nitrides, on a metal's site", "Ru in conducting nitrides, on a non-metal's site"], "method": "Plane-wave PAW DFT in our DFT code, in a neutral periodic cell of the ideal crystal, of fixed size, at 0 K, with no zero-point energy or spin–orbit coupling. The learned potential PET-MAD-S 1.6 proposed starting structures, and gives none of the values. r²SCAN relaxed them with quicker settings: a 2×2×2 k-mesh, a smearing of 0.2 eV, coarser grids, larger cores for a host's late metals, and plane waves that fade out around 390 eV. r²SCAN's energies are single points at those structures, on a 5×5×5 mesh (interpolated from a coarser one) with that cutoff at 510 eV and a search for lower electronic and magnetic states, and are extrapolated from a smearing of 0.1 eV to none. PBEsol, RPBE and optB86b-vdW gave single points on the coarse mesh, with spin only where r²SCAN has moments and with those structures stretched to each one's own lattice, and take r²SCAN's correction for the mesh. Tantalum has 13 valence electrons.", "definitions": "A solution energy is that of putting one guest atom in the crystal, and is positive where that costs energy. The guest comes from hexagonal close-packed Ru. A removed host atom goes to a reservoir at either of two limits. Each is where the host meets that pure element (body-centred cubic Ta; N₂ gas) or, if that comes first, where the other element's vacancies cost nothing. Each method has its own limits, which are named as in r²SCAN. These are outer bounds, which ignore antisites, the host's other compounds and any that the guest would form. A relaxation volume is by how much the defect would swell the crystal at a fixed shape (which the bulk modulus also assumes), from the cell's pressure. The strain energy is roughly what that swelling would take off the solution energy, and hasn't been taken off. A route's highest saddle includes the making of any vacancy, and so is its activation energy in equilibrium, along its easiest direction. Routes and sites that aren't listed aren't compared, and may be lower.", "known_errors": "These solution energies haven't been checked against measurements. Interstitials' barriers in compounds haven't been checked against measurements. In tests, a final mesh 1.6 times as dense moved 9 solution energies by 0.03 eV on average (0.9% of their size, and 0.06 eV at most). Cells of twice the size moved 15 solution energies by 0.05 eV on average (1.4% of their size, and 0.19 eV at most). VASP in our DFT code's place moved 9 solution energies by 0.01 eV on average (0.3% of their size, and 0.03 eV at most).", "doubts": ["Some of these results are doubtful; see the notes after them."], "host": {"name": "Ta₄N₅", "structure": "rock salt with ordered vacancies on a fifth of the metal sites", "space_group": "I4/m (87)", "r²SCAN lattice constants, Å": [6.864, 6.864, 4.267], "r²SCAN bulk modulus, GPa": 311, "supercell": "135 sites, at least 12.6 Å from their images", "formation energy, eV per atom": {"r²SCAN": -1.26, "PBEsol": -1.26, "RPBE": -0.89, "optB86b-vdW": -1.26}, "r²SCAN mean Bader charges, e": {"Ta": 2.19, "N": -1.75}, "r²SCAN chemical potentials, in eV from the pure elements'": {"Ta-rich": {"Ta": 0.0, "N": -2.27}, "N-rich (where Ta vacancies cost nothing)": {"Ta": -1.96, "N": -0.7}}}, "sites": {"on the Ta site": {"solution energy, eV": {"against pure Ta": {"r²SCAN": 3.74, "PBEsol": 4.04, "RPBE": 3.74, "optB86b-vdW": 3.93}, "Ta-rich": {"r²SCAN": 3.74, "PBEsol": 4.04, "RPBE": 3.74, "optB86b-vdW": 3.93}, "N-rich (where Ta vacancies cost nothing)": {"r²SCAN": 1.78, "PBEsol": 1.21, "RPBE": 1.97, "optB86b-vdW": 1.38}}, "agreement": "r²SCAN, PBEsol, RPBE and optB86b-vdW put its value against pure Ta from 3.74 to 4.04 eV, a spread of 8% of r²SCAN's value.", "in r²SCAN": {"guest's nearest atoms' distances, Å": {"N": [2.16, 2.16, 2.18, 2.18, 2.18, 2.21]}, "guest's Bader charge, e": 0.98, "guest's Bader volume, Å³": 12.3, "guest's moment, μB": 0.0, "relaxation volume, Å³": -0.6, "those distances in the perfect crystal, Å": {"N": [2.07, 2.14, 2.14, 2.17, 2.2, 2.21]}, "guest's distance from the site, Å": 0.05, "largest move of a host atom, Å": 0.17, "strain energy of the fixed cell, eV": 0.0, "atoms around the guest (x y z from it, Å)": "N 1.98 -0.87 -0.02; N -2.07 0.64 0.00; N 0.10 -0.25 -2.16; N 0.09 -0.25 2.16; N 0.80 2.02 0.00; N -0.54 -2.15 0.00; Ta -1.16 2.59 -0.01; Ta 2.66 1.12 0.03; Ta -1.94 0.38 -2.10; Ta -1.94 0.39 2.11; Ta 2.22 -0.81 2.15; Ta 2.21 -0.81 -2.18; Ta -0.72 -2.27 2.15; Ta -0.71 -2.28 -2.16; Ta 1.44 -3.02 0.01"}}, "on the N site": {"solution energy, eV": {"against pure N": {"r²SCAN": 4.07, "PBEsol": 4.25, "RPBE": 3.5, "optB86b-vdW": 4.16}, "Ta-rich": {"r²SCAN": 1.8, "PBEsol": 1.98, "RPBE": 1.89, "optB86b-vdW": 1.88}, "N-rich (where Ta vacancies cost nothing)": {"r²SCAN": 3.37, "PBEsol": 4.25, "RPBE": 3.3, "optB86b-vdW": 3.93}}, "agreement": "r²SCAN, PBEsol, RPBE and optB86b-vdW put its value against pure N from 3.50 to 4.25 eV, a spread of 18% of r²SCAN's value.", "in r²SCAN": {"guest's nearest atoms' distances, Å": {"N": [2.44, 2.46, 2.51, 2.53], "Ta": [2.5, 2.5, 2.52, 2.56, 3.01, 3.03]}, "guest's Bader charge, e": -0.71, "guest's Bader volume, Å³": 16.3, "guest's moment, μB": 0.0, "relaxation volume, Å³": 7.0, "those distances in the perfect crystal, Å": {"Ta": [2.14, 2.14, 2.17, 2.2, 2.21]}, "guest's distance from the site, Å": 1.17, "largest move of a host atom, Å": 0.15, "strain energy of the fixed cell, eV": 0.03, "atoms around the guest (x y z from it, Å)": "N 1.01 -0.26 -2.20; N 1.01 -0.26 2.22; Ta -1.05 0.51 -2.21; Ta -1.04 0.50 2.22; N 0.40 -2.48 0.01; Ta -1.76 -1.80 0.02; N 1.69 1.89 0.04; Ta -0.48 2.52 0.01; Ta 0.29 -2.15 -2.08; Ta 0.29 -2.17 2.10; Ta 1.73 1.64 -2.14; N 3.11 -0.89 0.00; Ta -3.02 1.17 0.02; N -1.80 -1.61 -2.16; N -1.80 -1.61 2.18; Ta 1.73 1.66 2.21; N -0.31 2.53 -2.13; N -0.31 2.53 2.15", "each Wyckoff site's energy over the lowest, with the quicker settings, eV": [["2b", 0.52], ["8h", 0.0]]}}, "added, as an interstitial": {"solution energy, eV": {"r²SCAN": 3.59, "PBEsol": 3.41, "RPBE": 3.82, "optB86b-vdW": 3.42}, "agreement": "r²SCAN, PBEsol, RPBE and optB86b-vdW put it from 3.41 to 3.82 eV, a spread of 11% of r²SCAN's value.", "in r²SCAN": {"form": "The guest lies off the sites, 2.13 Å from the nearest.", "guest's nearest atoms' distances, Å": {"N": [2.18, 2.18, 2.18, 2.18, 2.18, 2.18]}, "guest's Bader charge, e": 0.87, "guest's Bader volume, Å³": 12.0, "guest's moment, μB": 0.0, "relaxation volume, Å³": 5.6, "atoms around the guest (x y z from it, Å)": "N 0.00 0.00 2.18; N 0.00 0.00 -2.18; N -2.08 0.65 0.00; N -0.65 -2.08 0.00; N 2.08 -0.65 0.00; N 0.65 2.08 0.00; Ta -1.96 0.75 2.21; Ta -0.75 -1.97 2.21; Ta 0.75 1.97 2.21; Ta -0.75 -1.97 -2.22; Ta 1.97 -0.75 2.21; Ta -1.97 0.75 -2.22; Ta 1.97 -0.75 -2.22; Ta 0.75 1.97 -2.22; Ta -2.80 -1.56 -0.01; Ta 1.56 -2.80 -0.01; Ta -1.56 2.80 -0.01; Ta 2.80 1.56 -0.01", "strain energy of the fixed cell, eV": 0.02}}}, "compared": {"Ta-rich": {"lowest of these sites": {"r²SCAN": "N site", "PBEsol": "N site", "RPBE": "N site", "optB86b-vdW": "N site"}, "each route's highest saddle over the guest on its lowest site, eV": {"as an interstitial": {"r²SCAN": 5.83, "PBEsol": 5.69, "RPBE": 5.5, "optB86b-vdW": 5.64}}}, "N-rich (where Ta vacancies cost nothing)": {"lowest of these sites": {"r²SCAN": "Ta site", "PBEsol": "Ta site", "RPBE": "Ta site", "optB86b-vdW": "Ta site"}, "each route's highest saddle over the guest on its lowest site, eV": {"as an interstitial": {"r²SCAN": 5.85, "PBEsol": 6.46, "RPBE": 5.42, "optB86b-vdW": 6.15}}}}, "notes_on_the_results": {"doubts": ["The route as an interstitial has doubts, which its own record lists."]}, "run_times": ["r²SCAN relaxation of the perfect supercell, in our DFT code (135 atoms): 188 s on 16 vCPUs (AMD EPYC).", "r²SCAN single points at the full cutoff, on the fine mesh with a search for lower electronic states, and on the coarse mesh, in our DFT code, 7 runs (135 to 136 atoms): 647 to 1,583 s each on 16 vCPUs (AMD EPYC, Intel Xeon).", "single points in PBEsol, RPBE, optB86b-vdW, in our DFT code, 4 runs (135 to 136 atoms): 196 to 1,174 s each on 8 vCPUs (AMD EPYC, AMD EPYC 9755).", "relaxations of a reference crystal or molecule in each functional, in our DFT code, 8 runs (1 to 9 atoms): 5 to 170 s each on 8 vCPUs (AMD EPYC).", "a search for single sites' forms with the learned potential PET-MAD-S 1.6, which only proposes structures, 2 runs (135 atoms): 150 to 406 s each on 4 vCPUs (Intel Xeon).", "r²SCAN relaxations of one site, in our DFT code, 2 runs (135 atoms): 443 to 692 s each on 8 vCPUs (AMD EPYC, Intel Xeon).", "a search for forms and paths with the learned potential PET-MAD-S 1.6, which only proposes structures, 2 runs (136 atoms): 3,419 to 5,631 s each on 8 vCPUs (AMD EPYC).", "a stretch of the search for the lowest path, which is many r²SCAN relaxations and elastic bands, in our DFT code, 29 runs (136 atoms): 3 to 7,505 s each on 16 vCPUs (AMD EPYC, Intel Xeon).", "a search for forms and paths with the learned potential PET-OMat-S 1.0, which only proposes structures (136 atoms): 6,600 s on 8 vCPUs (AMD EPYC).", "single points in HSE06, in our DFT code (136 atoms): 62 s on one H100."]}